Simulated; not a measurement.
{"formula": "Sr2Pd9Al16", "space_group": "Immm", "property": "plasma frequency and Fermi velocity", "method": {"name": "r²SCAN", "program": "The DFT code and BoltzTraP2 26.3.1", "known_error": "In our tests on 28 metals, its plasma frequencies missed the measured ones by 13% in the median and were mostly too high, most of all in the magnets Fe and FeSn, at 1.7 and 2.6 times the measured."}, "notes": ["BoltzTraP2 interpolated the bands from 1483 irreducible k-points. The sums over the Fermi surface are at 300 K, without spin–orbit coupling. The plasma frequency is Drude's, unscreened. All electrons are taken to have one mean free path λ, which isn't calculated. Correlations that make electrons heavier are left out."], "values": {"plasma_frequency_eV": 4.28, "rms_fermi_velocity_1e5_m_per_s": 6.23, "resistivity_times_mean_free_path_1e-16_ohm_m2": 18.3, "lowest_plasma_frequency_eV": 2.38, "highest_plasma_frequency_eV": 6.06, "resistivity_times_mean_free_path_along_best_axis_1e-16_ohm_m2": 9.86, "resistivity_times_mean_free_path_along_worst_axis_1e-16_ohm_m2": 50.2}, "structure": {"cell": {"a": 4.207, "b": 11.772, "c": 18.516}, "sites": [["Sr", "4i", 0, 0, 0.2304], ["Pd", "2a", 0, 0, 0], ["Pd", "4h", 0, 0.2647, 0.5], ["Pd", "4j", 0.5, 0, 0.3796], ["Pd", "8l", 0, 0.3123, 0.3417], ["Al", "4g", 0, 0.3821, 0], ["Al", "4j", 0.5, 0, 0.0833], ["Al", "8l", 0, 0.1197, 0.3959], ["Al", "8l", 0, 0.1722, 0.0804], ["Al", "8l", 0, 0.3029, 0.204]], "relaxed_in": "r²SCAN", "starting_structure": "a guess, made by putting other elements into another crystal's structure, and relaxing or resizing it with learned potentials"}, "ground_state": {"method": "r²SCAN", "program": "dft", "energy_above_hull_meV_per_atom": 3, "magnetic_order": "none"}, "notes_on_the_results": {"notes": ["The plasma frequency is 6.06 eV along a, 3.54 along b and 2.38 along c, with a root mean square of 4.28. On their own k-mesh, these sums have 0.31 states per eV and atom at the Fermi level.", "The resistivity times λ is 9.86 × 10⁻¹⁶ Ω m² along a, 23.2 along b and 50.2 along c, with a harmonic mean of 18.3."]}, "run_times": {"this_property": ["r²SCAN single point with band energies, 11 runs (27 atoms, 144 k-points): from 21 s (bands at 44 k-points) to 82 s (bands at 320 k-points) on 16 vCPUs (AMD EPYC), summing to 10 min.", "BoltzTraP2, band interpolation and Boltzmann transport, 5 runs (27 atoms, 13 bands): from 4 s (44 irreducible k-points) to 14 s (1,483 irreducible k-points) on 4 vCPUs (Intel Xeon), summing to 31 s.", "Together these used 2.8 vCPU-hours."]}}